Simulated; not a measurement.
{"formula": "NaY(CN2)2", "space_group": "Pbcn", "property": "orbital make-up of the electronic states", "method": {"name": "r²SCAN, with Löwdin's projections of the states", "program": "our DFT code", "known_error": "In our tests on 61 crystals, our DFT code and VASP agreed within 0.05 eV on a centre and 1 point on a share nine times in ten, but another choice of orbitals often changes a share by 10 to 60% of itself, and typically moves a centre by 0.1 eV, or by 0.3 for an early metal's d and 0.7 for a metal's p."}, "notes": ["Our DFT code projects the states on free atoms' orbitals, made orthogonal by Löwdin's method, and our own script averages over energy, so counts and shares are approximate.", "A shell's centre is the mean energy of the middle 80% of its filled states, over all its element's atoms, and its marks are the means around their 10% and 90% points. Its count includes its share of the bonds, so a formally empty shell has one too.", "What a shell has below the lowest energy that is counted, as in the 2s bands of N, O and F, is left out, so its count can be short.", "Energies are from the valence-band top, and states are counted down to −12 eV. A shell may have gaps between its marks, so its centre is a mean and needn't be a level. Weight in a distant band can pull a mark far out, and the centre too.", "The shares of the highest filled and the lowest empty state are means over any states that are degenerate with them. Those within 0.3 eV can differ, since a flatter band nearby can outweigh that state.", "The rest of the states lies in shells that aren't named, such as most elements' outer s, or in no orbital, as between the atoms. At the lowest empty state it is so large that the named shells are a poor description. Most metals' empty p shells aren't projected on, so their neighbours' counts and shares take in part of that weight.", "The d shell of Y is wide enough to take in part of the neighbours' states, so its weight in the filled states can be too high.", "The remaining notes are on the crystal's structure and ground state.", "The gap in r²SCAN is typically 20 to 30% too narrow, by our tests."], "structure": {"cell": {"a": 9.917, "b": 7.335, "c": 6.29}, "sites": [["Na", "4c", 0, 0.1213, 0.25], ["Y", "4c", 0, 0.6307, 0.25], ["C", "8d", 0.2467, 0.3779, 0.0853], ["N", "8d", 0.1232, 0.3977, 0.0688], ["N", "8d", 0.1322, 0.1408, 0.6014]], "relaxed_in": "r²SCAN", "starting_structure": "a guess, made by putting other elements into another crystal's structure, and relaxing or resizing it with learned potentials"}, "values": {"filled_shells": {"Y 4d": {"electrons_per_atom": 1.3, "centre_eV": -3.68, "lower_mark_eV": -6.0, "upper_mark_eV": -0.7}, "C 2p": {"electrons_per_atom": 1.9, "centre_eV": -4.5, "lower_mark_eV": -5.1, "upper_mark_eV": -4.0}, "N 2p": {"electrons_per_atom": 4.0, "centre_eV": -2.94, "lower_mark_eV": -5.6, "upper_mark_eV": -0.4}}, "shares_within_0.3_eV_of_the_valence_band_top_percent": {"N 2p": 95, "Y 4d": 2, "the rest": 2}, "shares_within_0.3_eV_of_the_conduction_band_bottom_percent": {"Y 4d": 64, "C 2p": 20, "N 2p": 8, "the rest": 9}, "shares_of_the_highest_filled_state_percent": {"N 2p": 96, "Y 4d": 2, "the rest": 2}, "shares_of_the_lowest_empty_state_percent": {"Y 4d": 32, "N 2p": 1, "the rest": 67}}, "ground_state": {"method": "r²SCAN", "program": "our DFT code", "energy_above_hull_meV_per_atom": 0, "magnetic_order": "none"}, "run_times": {"this_property": ["Our DFT code, r²SCAN single point with density of states (32 atoms, 48 k-points, 432-point k-mesh for the density of states): 98 s on 16 vCPUs (Intel Xeon)."]}}